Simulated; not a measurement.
{"formula": "Bi6TiV2O16", "space_group": "C2", "property": "effective masses", "method": {"name": "r²SCAN without spin–orbit coupling or phonons, as the bare bands' conductivity masses, averaged over each edge's carriers at 300 K", "program": "The DFT code and BoltzTraP2 26.3.1", "known_error": "We have no test on bands as narrow as its holes', whose masses depend strongly on the functional, and whose real carriers often hop as small polarons, while in our tests the electrons' masses of 12 semiconductors were 8% off HSE06's."}, "notes": ["A carrier's mass is the harmonic mean over directions.", "The distance to the next band is the least at one k-point, among the states within 0.1 eV of the edge.", "Spin–orbit coupling on its heavy atoms can change the masses markedly."], "structure": {"cell": {"a": 15.642, "b": 5.554, "c": 11.473, "beta": 133.17}, "sites": [["Bi", "4c", 0.0059, 0, 0.3481], ["Bi", "4c", 0.164, 0.4983, 0.6794], ["Bi", "4c", 0.1757, 0.5588, 0.0157], ["Ti", "2a", 0, 0.966, 0], ["V", "4c", 0.1341, 0.4544, 0.2794], ["O", "2b", 0, 0.2461, 0.5], ["O", "2b", 0, 0.7611, 0.5], ["O", "4c", 0.0443, 0.6943, 0.1606], ["O", "4c", 0.0575, 0.1956, 0.1632], ["O", "4c", 0.1468, 0.4368, 0.4359], ["O", "4c", 0.1468, 0.7355, 0.8224], ["O", "4c", 0.1473, 0.915, 0.0664], ["O", "4c", 0.1499, 0.2307, 0.8182], ["O", "4c", 0.263, 0.4749, 0.3267]], "relaxed_in": "r²SCAN", "starting_structure": "a guess, made by putting other elements into another crystal's structure, and relaxing or resizing it with learned potentials"}, "values": {"electron_mass_mₑ": 1.9, "electron_masses_by_direction_mₑ": {"along b": 0.94, "at 3° from the normal to the ab plane": 2.6, "at 3° from a": 9.3}, "electron_density_of_states_mass_mₑ": 2.0, "effective_density_of_conduction_states_at_300_K_per_cm3": 6.9e+19, "conduction_bottom_at": "Γ", "distance_to_the_next_conduction_band_eV": 0.44, "hole_mass_mₑ": 5.2, "hole_masses_by_direction_mₑ": {"at 16° from [101]": 2.6, "at 7° from [10−1]": 8.5, "along b": 13}, "hole_density_of_states_mass_mₑ": 7.8, "effective_density_of_valence_states_at_300_K_per_cm3": 5.5e+20, "valence_top_at": "Γ", "distance_to_the_next_valence_band_eV": 0.07}, "ground_state": {"method": "r²SCAN", "program": "dft", "energy_above_hull_meV_per_atom": 0, "magnetic_order": "none"}, "notes_on_the_results": {"notes": ["The remaining notes are on the crystal's structure and ground state.", "Without spin–orbit coupling, a wide gap in r²SCAN of an oxide of Bi is typically within about 10% of the measured edge of absorption."]}, "run_times": {"this_property": ["r²SCAN single point with band energies, 5 runs (25 atoms, 24 k-points): from 19 s (bands at 43 k-points) to 83 s (bands at 320 k-points) on 16 vCPUs (AMD EPYC), summing to 4.8 min.", "r²SCAN single point with band energies (25 atoms, 24 k-points, bands at 1 k-point): 21 s on 4 vCPUs (AMD EPYC).", "BoltzTraP2, band interpolation and Boltzmann transport (25 atoms, 5 bands, 549 irreducible k-points): 6 s on 4 vCPUs (AMD EPYC).", "Together these used 79 vCPU-minutes."]}}